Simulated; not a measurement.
{"formula": "Hf4AlSn", "space_group": "I422", "property": "Bader charges", "method": {"name": "r²SCAN, with Bader's analysis of the density", "program": "our DFT code", "known_error": "In our tests on over 100 crystals, our DFT code's and VASP's mean charges of an element differed by 0.01 e in the median, and by about 0.3 e at most, in perchlorates, where our DFT code's match a calculation with all the electrons."}, "notes": ["A Bader charge is not an oxidation state: in a salt it's usually smaller, and in an alloy it also counts how the atoms share the space.", "Our own script averages the atoms' charges, and gives any maximum of the density on a bond between two like atoms of a non-metal or metalloid to those atoms.", "Electrons between the atoms, as in an electride, count as an atom's unless the density has a maximum there.", "The values leave out spin–orbit coupling."], "values": {"mean_charges_e": {"Hf": 0.73, "Al": -0.79, "Sn": -2.14}, "mean_basin_volumes_Å3": {"Hf": 19.7, "Al": 19.6, "Sn": 28.5}}, "structure": {"cell": {"a": 6.858, "c": 5.391}, "sites": [["Hf", "8j", 0.1505, 0.6505, 0.25], ["Al", "2a", 0, 0, 0], ["Sn", "2b", 0, 0, 0.5]], "relaxed_in": "r²SCAN", "starting_structure": "a guess, made by putting other elements into a known structure and scaling its cell"}, "ground_state": {"method": "r²SCAN", "program": "our DFT code", "energy_above_hull_meV_per_atom": 29, "magnetic_order": "none"}, "run_times": {"this_property": ["Our DFT code, r²SCAN single point with Bader charges (6 atoms, 9×9×9 k-mesh): 35 s on 4 vCPUs (AMD EPYC)."]}}